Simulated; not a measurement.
{"material": "Pnma Ca₂GeO₄(100) on P4₂/mbc PdSe(110)", "family": "junctions of semiconductors and insulators", "design": {"substrate": "PdSe", "film": "Ca2GeO4", "fit": 1}, "method": "One abrupt interface between two stoichiometric slabs in vacuum, at 0 K, with the film strained to the substrate. Indices are on the axes of each space group's standard setting. Each crystal was relaxed beforehand in r²SCAN+rVV10 in VASP. The learned potential PET-MAD ranked its faces and endings, and with D3 chose the arrangement, and but for magnetic metals and some other magnets set the film's thinning and inner displacements and each slab's far face, which DFT holds as they are. r²SCAN+rVV10 in our DFT code (PAW, 480 eV, dipole correction) relaxed up to 6 Å on each side of the interface, and the same atoms of each slab alone, for up to three pairs of endings. The values are those of the pair with the highest work of separation less the cost of its two cuts, which is the potential's less what the bare slabs gain in DFT. That pair's bare substrate is then looked up in a table, made once beforehand, of the slabs that this library's calculations relaxed for the same cut of that face. The lowest in the same cell and on the same k-mesh is taken, unless one on another mesh, or in a smaller cell that tiles this one, is clearly lower. Any with more paired anions is passed over. The table's slab is run as it stands, in this cell and on this k-mesh, and here it's 0.23 J/m² lower than the search's own. So the work of separation, the substrate's bare levels and the dipole are that slab's. The bare film is the search's own, and may not be its lowest. The film is then joined to that slab again, as it is wherever under 0.5 J/m² of work is left. On that build the new cell ends 0.24 J/m² below the first, so it's reported, and its positions from the learned potential are that placing's. The single points of both bare slabs are then that build's too, as are the bulk runs that line the slabs up. HSE06's edges are from an earlier build, and keep the places that they have there against the middle of r²SCAN+rVV10's gap. Band edges are those of the unstrained bulk crystals in HSE06, plus any spin–orbit shift, lined up by the atoms' potentials in each slab's middle, and followed to the interface along any field there. The spin–orbit shifts of PdSe and Ca₂GeO₄ are from r²SCAN in VASP. A bare slab's levels follow its field only until a band edge reaches the Fermi level, but the dipole follows it all the way, as the joined cell's levels do.", "check_against_measurements": {"summary": "The valence offsets were compared with published measurements on 103 pairs, whatever face was measured, and the conduction offsets on 40, many of them derived from measured gaps. They were 0.91 and 0.93 eV off (root mean square). Half of the valence offsets were within 0.38 eV, but 19 missed by over 1 eV, and the worst by 3.9 eV. Sorted afterwards, those with a face that is said to be made neutral by a partly filled plane, or with a warning of a field, did no better than predicting no change, and those with a gap of over 6 eV were about 1.2 eV off. The work and the dipole are unchecked. About a fifth of the library was added after this comparison: most of its magnets, ordered alloys and semimetals, every crystal of over 24 atoms, and those with Pr, Nd or a noble gas.", "properties": {"valence offset": {"bar": "missed, with a mean error in a change of 0.92 eV, against a bar of 0.35 and 1.76 for predicting no change", "least_change_taken_as_resolved": "0.95 eV"}, "conduction offset": {"bar": "missed, with a mean error in a change of 0.70 eV, against a bar of 0.35 and 1.42 for predicting no change", "least_change_taken_as_resolved": "0.95 eV"}}}, "warnings": ["Only those faces of PdSe that have small cells were tried, so it may have one of lower energy.", "Only those faces of Ca₂GeO₄ that have small cells were tried, so it may have one of lower energy.", "Nothing tests how far the two crystals would react in time, or whether this interface could be grown. Other faces, endings or oxygen contents can give very different values."], "caution": "Some of these results are doubtful; see the notes after them.", "substrate": {"formula": "PdSe", "space_group": "P4_2/mbc", "lattice_lengths_A": [11.649, 11.649, 7.026], "face": "(110)", "cells_in_the_ending": 1, "outer_planes_before_relaxing": "Se₄, Pd₂ at 1.3 Å, Pd₂ at 1.6 Å, Pd₂ at 2.0 Å", "on_the_relaxed_bare_face": "each element's outermost atom lies at a depth of 0.0 Å for Se and 1.3 Å for Pd", "hse06_gap_eV": 0.89, "r2scan_rvv10_gap_without_spin_orbit_coupling_eV": 0.36, "spin_orbit_coupling_included": true, "bare_ionisation_energy_eV": 6.23, "bare_electron_affinity_eV": 5.34}, "film": {"formula": "Ca2GeO4", "space_group": "Pnma", "lattice_lengths_A": [11.354, 6.769, 5.237], "face": "(100)", "cells_in_the_ending": 1, "outer_planes_before_relaxing": "Ca, O₂ at 0.6 Å, GeO at 1.4 Å, O at 2.0 Å", "on_the_relaxed_bare_face": "each element's outermost atom lies at a depth of 0.0 Å for Ca, 0.2 Å for O and 0.9 Å for Ge", "note": "The lattice lengths are the unstrained crystal's, and the bare levels the strained film's.", "hse06_gap_eV": 5.45, "r2scan_rvv10_gap_without_spin_orbit_coupling_eV": 4.23, "spin_orbit_coupling_included": true, "bare_ionisation_energy_eV": 6.28, "bare_electron_affinity_eV": 0.83}, "fit": "3 cells of Ca₂GeO₄(100) on 1 of PdSe(110), with [010] along [001], in 115.7 Å² and 312 atoms; the film is strained by +4.9% and +3.8% in the plane and −4.2% along its normal", "values": {"valence_offset_eV": -0.52, "conduction_offset_eV": 4.04, "work_of_separation_J_per_m2": 0.26, "shortest_distance_across_A": 2.98, "interface_dipole_eV": -0.55, "alignment": "straddling (type I), with the lower conduction edge in PdSe and the higher valence edge in PdSe"}, "standard_errors": {}, "definitions": {"valence_offset_eV": "The film's valence edge less the substrate's.", "conduction_offset_eV": "The film's conduction edge less the substrate's.", "work_of_separation_J_per_m2": "The energy to part the interface into two relaxed slabs, with the film still strained.", "shortest_distance_across_A": "The shortest distance between an atom of the substrate and one of the film.", "interface_dipole_eV": "How far joining raises the film's levels against the substrate's, from where a common vacuum level puts them."}, "search": ["the learned potential PET-MAD, with D3's dispersion, relaxed 32 placings, and has a work of separation of 0.29 J/m² for the first joined cell, against its own bare slabs", "PdSe ends, before relaxing and in one cell of its face, in Se₄, Pd₂ at 1.3 Å, Pd₂ at 1.6 Å, Pd₂ at 2.0 Å", "Ca₂GeO₄ ends, before relaxing and in one cell of its face, in Ca, O₂ at 0.6 Å, GeO at 1.4 Å, O at 2.0 Å"], "other_endings": [], "bonding": "shortest distance across 2.98 Å (Ca–Se, the film's atom first); contacts within 1.17 times their covalent radii and 0.7 Å of both atoms' shortest: Ca–Se 1.7 per nm² at 2.98–3.09 Å", "structure": {"cell_A": [[7.026, 0.0, 0.0], [0.0, 16.474, 0.0], [0.0, 0.0, 61.44]], "symbols": "Se Se Se Se Pd Pd Pd Pd Pd Pd Pd Pd Se Se Se Se Se Se Pd Pd Pd Pd Pd Pd Se Se Se Se Pd Pd Se Se Se Se Se Se Pd Pd Pd Pd Pd Pd Pd Pd Se Se Se Se Se Se Se Se Pd Pd Pd Pd Pd Pd Pd Pd Se Se Se Se Se Se Pd Pd Pd Pd Pd Pd Se Se Se Se Pd Pd Se Se Se Se Se Se Pd Pd Pd Pd Pd Pd Pd Pd Se Se Se Se Se Se Se Se Pd Pd Pd Pd Pd Pd Pd Pd Se Se Se Se Se Se Pd Pd Pd Pd Pd Pd Se Se Se Se Pd Pd Se Se Se Se Se Se Pd Pd Pd Pd Pd Pd Pd Pd Se Se Se Se Ca O O Ge O O Ca Ca O O Ge O O Ca Ca O O Ge O O Ca Ca O O Ge O O Ca Ca O O Ge O O Ca Ca O O Ge O O Ca Ca O O Ge O O Ca Ca O O Ge O O Ca Ca O O Ge O O Ca Ca O O Ge O O Ca Ca O O Ge O O Ca Ca O O Ge O O Ca Ca O O Ge O O Ca Ca O O Ge O O Ca Ca O O Ge O O Ca Ca O O Ge O O Ca Ca O O Ge O O Ca Ca O O Ge O O Ca Ca O O Ge O O Ca Ca O O Ge O O Ca Ca O O Ge O O Ca Ca O O Ge O O Ca Ca O O Ge O O Ca Ca O O Ge O O Ca", "substrate_atoms": 144, "positions_from_the_learned_potential_A": [[5.35, 5.36, 6.67], [1.64, 5.36, 6.66], [1.83, 2.92, 6.65], [5.17, 2.92, 6.65], [3.49, 6.33, 7.99], [7.01, 1.94, 7.97], [3.5, 3.44, 8.38], [7.01, 4.82, 8.4], [7.0, 9.51, 9.64], [3.51, 15.45, 9.85], [1.29, 12.09, 9.74], [5.65, 12.08, 9.72], [1.89, 7.66, 9.5], [5.1, 7.66, 9.5], [1.6, 0.62, 9.52], [5.42, 0.61, 9.52], [5.25, 4.12, 9.91], [1.75, 4.12, 9.9], [0.0, 15.51, 10.48], [3.5, 9.2, 10.51], [1.77, 6.02, 11.4], [5.26, 2.23, 11.4], [1.75, 2.23, 11.4], [5.24, 6.02, 11.4], [1.79, 10.62, 11.48], [5.24, 14.0, 11.19], [1.79, 14.01, 11.18], [5.23, 10.61, 11.47], [7.02, 9.28, 12.34], [3.51, 15.28, 12.5], [1.76, 4.12, 12.98], [5.27, 4.12, 12.98], [5.09, 0.55, 13.15], [1.93, 0.55, 13.15], [5.44, 7.68, 13.15], [1.58, 7.68, 13.15], [5.27, 12.36, 13.25], [1.76, 12.36, 13.25], [0.0, 15.78, 14.07], [3.51, 8.94, 14.07], [3.51, 4.85, 14.47], [0.0, 3.38, 14.47], [3.51, 1.44, 14.81], [0.0, 6.8, 14.81], [5.44, 14.11, 14.96], [1.58, 14.11, 14.96], [1.93, 10.6, 14.96], [5.09, 10.6, 14.96], [1.58, 2.36, 16.07], [5.44, 2.36, 16.07], [5.09, 5.87, 16.07], [1.93, 5.87, 16.07], [3.51, 15.03, 16.21], [0.0, 9.68, 16.21], [3.51, 11.62, 16.55], [0.0, 13.09, 16.55], [0.0, 0.7, 16.95], [3.51, 7.54, 16.95], [1.76, 4.12, 17.77], [5.27, 4.12, 17.77], [1.93, 15.92, 17.88], [5.09, 15.92, 17.88], [1.58, 8.79, 17.88], [5.44, 8.79, 17.88], [5.27, 12.36, 18.04], [1.76, 12.36, 18.04], [0.0, 7.2, 18.9], [3.51, 1.04, 18.9], [1.76, 14.21, 19.63], [5.27, 10.5, 19.63], [1.76, 10.5, 19.63], [5.27, 14.21, 19.63], [1.76, 2.53, 19.63], [5.27, 5.71, 19.63], [1.76, 5.71, 19.63], [5.27, 2.53, 19.63], [0.0, 1.04, 20.36], [3.51, 7.2, 20.36], [1.76, 12.36, 21.22], [5.27, 12.36, 21.22], [5.09, 8.79, 21.38], [1.93, 8.79, 21.38], [5.44, 15.92, 21.38], [1.58, 15.92, 21.38], [5.27, 4.12, 21.49], [1.76, 4.12, 21.49], [0.0, 7.54, 22.31], [3.51, 0.7, 22.31], [3.51, 13.09, 22.71], [0.0, 11.62, 22.71], [3.51, 9.68, 23.05], [0.0, 15.03, 23.05], [5.44, 5.87, 23.2], [1.58, 5.87, 23.2], [1.93, 2.36, 23.2], [5.09, 2.36, 23.2], [1.58, 10.6, 24.3], [5.44, 10.6, 24.3], [5.09, 14.11, 24.3], [1.93, 14.11, 24.3], [3.51, 6.8, 24.45], [0.0, 1.44, 24.45], [3.51, 3.38, 24.79], [0.0, 4.85, 24.79], [0.0, 8.94, 25.19], [3.51, 15.78, 25.19], [1.76, 12.36, 26.01], [5.27, 12.36, 26.01], [1.93, 7.68, 26.11], [5.09, 7.68, 26.11], [1.58, 0.55, 26.11], [5.44, 0.55, 26.11], [5.27, 4.12, 26.28], [1.76, 4.12, 26.28], [0.0, 15.54, 27.12], [3.51, 9.17, 27.12], [1.77, 5.99, 27.87], [5.29, 2.25, 27.87], [1.74, 2.25, 27.87], [5.26, 5.99, 27.87], [1.8, 10.73, 27.9], [5.32, 13.98, 27.9], [1.71, 13.98, 27.9], [5.22, 10.73, 27.9], [0.0, 9.38, 28.86], [3.52, 15.33, 28.86], [1.76, 4.12, 29.45], [5.27, 4.12, 29.45], [5.14, 0.54, 29.63], [1.9, 0.55, 29.63], [5.41, 7.69, 29.63], [1.63, 7.69, 29.63], [3.51, 12.34, 28.59], [0.0, 12.38, 28.59], [0.0, 0.92, 31.19], [3.52, 7.32, 31.19], [3.52, 4.58, 31.11], [0.0, 3.66, 31.11], [3.52, 1.68, 31.11], [0.0, 6.56, 31.11], [1.58, 2.26, 32.48], [5.46, 2.26, 32.48], [5.09, 5.97, 32.48], [1.94, 5.97, 32.48], [5.1, 12.2, 54.79], [0.11, 12.94, 54.6], [3.06, 12.94, 54.6], [1.59, 12.31, 53.87], [1.59, 10.61, 53.49], [5.1, 10.54, 53.4], [3.27, 9.14, 52.88], [6.93, 9.14, 52.88], [1.59, 13.2, 52.31], [5.1, 13.13, 52.06], [5.1, 11.39, 51.79], [6.5, 10.63, 51.03], [3.7, 10.63, 51.03], [1.59, 11.71, 50.59], [5.09, 14.43, 49.88], [0.17, 13.32, 49.32], [2.99, 13.34, 49.32], [1.58, 14.1, 48.56], [1.6, 10.38, 48.45], [5.1, 10.23, 48.02], [3.34, 11.75, 47.5], [6.85, 11.75, 47.49], [1.58, 13.27, 46.97], [5.08, 13.13, 46.54], [5.09, 9.4, 46.43], [6.51, 10.18, 45.67], [3.68, 10.16, 45.67], [1.59, 9.07, 45.12], [5.1, 11.82, 44.44], [0.17, 12.91, 43.89], [2.99, 12.93, 43.88], [1.58, 12.15, 43.12], [1.56, 10.38, 43.01], [5.09, 10.53, 42.58], [3.34, 9.01, 42.06], [6.85, 9.01, 42.06], [1.59, 12.98, 41.53], [5.11, 13.12, 41.1], [5.1, 11.36, 40.99], [6.51, 10.6, 40.23], [3.68, 10.58, 40.23], [1.58, 11.69, 39.68], [5.1, 14.46, 38.97], [0.19, 13.37, 38.51], [2.98, 13.37, 38.52], [1.59, 14.13, 37.75], [1.59, 10.38, 37.46], [5.1, 10.46, 37.25], [3.42, 11.89, 36.67], [6.78, 11.89, 36.67], [1.59, 13.27, 36.14], [5.1, 13.35, 36.06], [5.1, 9.57, 35.68], [6.57, 10.2, 34.95], [3.63, 10.2, 34.95], [1.59, 9.47, 34.79], [5.1, 1.22, 54.79], [0.11, 1.96, 54.6], [3.06, 1.96, 54.6], [1.59, 1.33, 53.87], [1.59, 16.1, 53.49], [5.1, 16.03, 53.4], [3.27, 14.63, 52.88], [6.93, 14.63, 52.88], [1.59, 2.22, 52.31], [5.1, 2.15, 52.06], [5.1, 0.4, 51.79], [6.5, 16.12, 51.03], [3.7, 16.12, 51.03], [1.59, 0.73, 50.59], [5.09, 3.45, 49.88], [0.17, 2.34, 49.32], [2.99, 2.36, 49.32], [1.58, 3.12, 48.56], [1.6, 15.87, 48.45], [5.1, 15.73, 48.02], [3.34, 0.77, 47.5], [6.85, 0.77, 47.49], [1.58, 2.29, 46.97], [5.08, 2.15, 46.54], [5.09, 14.89, 46.43], [6.51, 15.67, 45.67], [3.68, 15.65, 45.67], [1.59, 14.56, 45.12], [5.1, 0.83, 44.44], [0.17, 1.93, 43.89], [2.99, 1.95, 43.88], [1.58, 1.17, 43.12], [1.56, 15.87, 43.01], [5.09, 16.02, 42.58], [3.34, 14.5, 42.06], [6.85, 14.5, 42.06], [1.59, 2.0, 41.53], [5.11, 2.14, 41.1], [5.1, 0.38, 40.99], [6.51, 16.09, 40.23], [3.68, 16.07, 40.23], [1.58, 0.71, 39.68], [5.1, 3.48, 38.97], [0.19, 2.39, 38.51], [2.98, 2.39, 38.52], [1.59, 3.14, 37.75], [1.59, 15.87, 37.46], [5.1, 15.95, 37.25], [3.42, 0.91, 36.67], [6.78, 0.91, 36.67], [1.59, 2.29, 36.14], [5.1, 2.37, 36.06], [5.1, 15.06, 35.68], [6.57, 15.69, 34.95], [3.63, 15.69, 34.95], [1.59, 14.97, 34.8], [5.1, 6.71, 54.79], [0.11, 7.45, 54.6], [3.06, 7.45, 54.6], [1.59, 6.82, 53.87], [1.59, 5.11, 53.49], [5.1, 5.05, 53.4], [3.27, 3.65, 52.88], [6.93, 3.65, 52.88], [1.59, 7.71, 52.31], [5.1, 7.64, 52.06], [5.1, 5.9, 51.79], [6.5, 5.13, 51.03], [3.7, 5.14, 51.03], [1.59, 6.22, 50.59], [5.09, 8.94, 49.88], [0.17, 7.83, 49.32], [2.99, 7.85, 49.32], [1.58, 8.61, 48.56], [1.6, 4.89, 48.45], [5.1, 4.74, 48.02], [3.34, 6.26, 47.5], [6.85, 6.26, 47.49], [1.58, 7.78, 46.97], [5.08, 7.64, 46.54], [5.09, 3.91, 46.43], [6.51, 4.69, 45.67], [3.68, 4.67, 45.67], [1.59, 3.58, 45.12], [5.1, 6.33, 44.44], [0.17, 7.42, 43.89], [2.99, 7.44, 43.88], [1.58, 6.66, 43.12], [1.56, 4.89, 43.01], [5.09, 5.03, 42.58], [3.34, 3.52, 42.06], [6.85, 3.52, 42.06], [1.59, 7.49, 41.53], [5.11, 7.63, 41.1], [5.1, 5.87, 40.99], [6.51, 5.11, 40.23], [3.68, 5.09, 40.23], [1.58, 6.2, 39.68], [5.1, 8.97, 38.97], [0.19, 7.88, 38.51], [2.98, 7.88, 38.52], [1.59, 8.63, 37.75], [1.59, 4.89, 37.46], [5.1, 4.96, 37.25], [3.42, 6.4, 36.67], [6.78, 6.4, 36.67], [1.59, 7.78, 36.14], [5.1, 7.86, 36.06], [5.1, 4.07, 35.68], [6.57, 4.71, 34.95], [3.63, 4.71, 34.95], [1.59, 3.98, 34.8]], "relaxed_positions_A": [[5.35, 5.36, 6.67], [1.64, 5.36, 6.66], [1.83, 2.92, 6.65], [5.17, 2.92, 6.65], [3.49, 6.33, 7.99], [7.01, 1.94, 7.97], [3.5, 3.44, 8.38], [7.01, 4.82, 8.4], [7.0, 9.51, 9.64], [3.51, 15.45, 9.85], [1.29, 12.09, 9.74], [5.65, 12.08, 9.72], [1.89, 7.66, 9.5], [5.1, 7.66, 9.5], [1.6, 0.62, 9.52], [5.42, 0.61, 9.52], [5.25, 4.12, 9.91], [1.75, 4.12, 9.9], [0.0, 15.51, 10.48], [3.5, 9.2, 10.51], [1.77, 6.02, 11.4], [5.26, 2.23, 11.4], [1.75, 2.23, 11.4], [5.24, 6.02, 11.4], [1.79, 10.62, 11.48], [5.24, 14.0, 11.19], [1.79, 14.01, 11.18], [5.23, 10.61, 11.47], [7.02, 9.28, 12.34], [3.51, 15.28, 12.5], [1.76, 4.12, 12.98], [5.27, 4.12, 12.98], [5.09, 0.55, 13.15], [1.93, 0.55, 13.15], [5.44, 7.68, 13.15], [1.58, 7.68, 13.15], [5.27, 12.36, 13.25], [1.76, 12.36, 13.25], [0.0, 15.78, 14.07], [3.51, 8.94, 14.07], [3.51, 4.85, 14.47], [0.0, 3.38, 14.47], [3.51, 1.44, 14.81], [0.0, 6.8, 14.81], [5.44, 14.11, 14.96], [1.58, 14.11, 14.96], [1.93, 10.6, 14.96], [5.09, 10.6, 14.96], [1.58, 2.36, 16.07], [5.44, 2.36, 16.07], [5.09, 5.87, 16.07], [1.93, 5.87, 16.07], [3.51, 15.03, 16.21], [0.0, 9.68, 16.21], [3.51, 11.62, 16.55], [0.0, 13.09, 16.55], [0.0, 0.7, 16.95], [3.51, 7.54, 16.95], [1.76, 4.12, 17.77], [5.27, 4.12, 17.77], [1.93, 15.92, 17.88], [5.09, 15.92, 17.88], [1.58, 8.79, 17.88], [5.44, 8.79, 17.88], [5.27, 12.36, 18.04], [1.76, 12.36, 18.04], [0.0, 7.2, 18.9], [3.51, 1.04, 18.9], [1.76, 14.21, 19.63], [5.27, 10.5, 19.63], [1.76, 10.5, 19.63], [5.27, 14.21, 19.63], [1.76, 2.53, 19.63], [5.27, 5.71, 19.63], [1.76, 5.71, 19.63], [5.27, 2.53, 19.63], [0.0, 1.04, 20.36], [3.51, 7.2, 20.36], [1.76, 12.36, 21.22], [5.27, 12.36, 21.22], [5.09, 8.79, 21.38], [1.93, 8.79, 21.38], [5.44, 15.92, 21.38], [1.58, 15.92, 21.38], [5.27, 4.12, 21.49], [1.76, 4.12, 21.49], [0.0, 7.54, 22.31], [3.51, 0.7, 22.31], [3.51, 13.09, 22.71], [0.0, 11.62, 22.71], [3.51, 9.68, 23.05], [0.0, 15.03, 23.05], [5.44, 5.87, 23.2], [1.58, 5.87, 23.2], [1.93, 2.36, 23.2], [5.09, 2.36, 23.2], [1.58, 10.6, 24.3], [5.44, 10.6, 24.3], [5.09, 14.11, 24.3], [1.93, 14.11, 24.3], [3.51, 6.8, 24.45], [0.0, 1.44, 24.45], [3.51, 3.38, 24.79], [0.0, 4.85, 24.79], [0.0, 8.94, 25.19], [3.51, 15.78, 25.19], [1.76, 12.36, 26.01], [5.27, 12.36, 26.01], [1.93, 7.68, 26.11], [5.09, 7.68, 26.11], [1.58, 0.55, 26.11], [5.44, 0.55, 26.11], [5.27, 4.12, 26.28], [1.76, 4.12, 26.28], [-0.0, 15.54, 27.14], [3.51, 9.16, 27.14], [1.78, 5.98, 27.89], [5.28, 2.25, 27.87], [1.75, 2.25, 27.88], [5.25, 5.98, 27.88], [1.8, 10.73, 27.9], [5.33, 13.97, 27.91], [1.7, 13.97, 27.9], [5.22, 10.73, 27.91], [-0.0, 9.38, 28.87], [3.51, 15.31, 28.85], [1.76, 4.12, 29.49], [5.27, 4.12, 29.49], [5.14, 0.53, 29.61], [1.89, 0.52, 29.62], [5.4, 7.69, 29.64], [1.63, 7.71, 29.64], [3.5, 12.34, 28.61], [0.01, 12.36, 28.62], [-0.03, 0.84, 31.19], [3.54, 7.37, 31.24], [3.52, 4.59, 31.16], [-0.0, 3.6, 31.14], [3.53, 1.62, 31.1], [-0.01, 6.56, 31.13], [1.59, 2.11, 32.48], [5.45, 2.21, 32.5], [5.11, 5.98, 32.51], [1.91, 6.09, 32.5], [5.11, 12.23, 54.72], [0.12, 12.97, 54.53], [3.07, 12.97, 54.53], [1.59, 12.34, 53.81], [1.59, 10.63, 53.42], [5.11, 10.56, 53.34], [3.28, 9.17, 52.81], [6.94, 9.17, 52.81], [1.59, 13.22, 52.24], [5.1, 13.16, 51.99], [5.11, 11.41, 51.72], [6.5, 10.65, 50.96], [3.71, 10.65, 50.96], [1.59, 11.74, 50.52], [5.09, 14.46, 49.81], [0.18, 13.35, 49.25], [3.0, 13.37, 49.26], [1.59, 14.13, 48.49], [1.61, 10.4, 48.38], [5.11, 10.26, 47.95], [3.35, 11.78, 47.43], [6.86, 11.78, 47.43], [1.58, 13.3, 46.9], [5.08, 13.15, 46.47], [5.1, 9.43, 46.37], [6.51, 10.21, 45.61], [3.69, 10.19, 45.6], [1.59, 9.1, 45.05], [5.11, 11.84, 44.37], [0.18, 12.94, 43.82], [3.0, 12.96, 43.81], [1.59, 12.18, 43.05], [1.57, 10.41, 42.94], [5.09, 10.55, 42.51], [3.34, 9.03, 41.99], [6.86, 9.04, 41.99], [1.59, 13.01, 41.46], [5.12, 13.15, 41.04], [5.1, 11.38, 40.93], [6.51, 10.63, 40.16], [3.69, 10.6, 40.17], [1.58, 11.71, 39.61], [5.1, 14.47, 38.89], [0.19, 13.39, 38.42], [2.99, 13.39, 38.42], [1.59, 14.14, 37.65], [1.59, 10.43, 37.46], [5.11, 10.45, 37.13], [3.41, 11.88, 36.57], [6.8, 11.88, 36.56], [1.59, 13.31, 36.03], [5.1, 13.34, 35.96], [5.11, 9.55, 35.58], [6.61, 10.14, 34.86], [3.61, 10.15, 34.86], [1.6, 9.33, 34.53], [5.11, 1.25, 54.72], [0.12, 1.99, 54.53], [3.07, 1.99, 54.53], [1.59, 1.35, 53.81], [1.59, 16.12, 53.42], [5.11, 16.05, 53.34], [3.28, 14.66, 52.81], [6.94, 14.66, 52.81], [1.59, 2.24, 52.24], [5.1, 2.18, 51.99], [5.11, 0.43, 51.72], [6.5, 16.14, 50.96], [3.71, 16.14, 50.96], [1.59, 0.76, 50.52], [5.09, 3.48, 49.81], [0.18, 2.36, 49.25], [3.0, 2.39, 49.26], [1.59, 3.15, 48.49], [1.61, 15.89, 48.38], [5.11, 15.75, 47.95], [3.35, 0.8, 47.43], [6.86, 0.79, 47.43], [1.58, 2.31, 46.9], [5.08, 2.17, 46.47], [5.1, 14.92, 46.37], [6.51, 15.7, 45.61], [3.69, 15.68, 45.6], [1.59, 14.59, 45.05], [5.11, 0.86, 44.37], [0.18, 1.95, 43.82], [3.0, 1.97, 43.81], [1.59, 1.19, 43.05], [1.57, 15.9, 42.94], [5.09, 16.04, 42.51], [3.34, 14.52, 41.99], [6.86, 14.53, 41.99], [1.59, 2.03, 41.46], [5.12, 2.17, 41.04], [5.1, 0.4, 40.93], [6.51, 16.12, 40.16], [3.69, 16.09, 40.17], [1.58, 0.73, 39.61], [5.11, 3.49, 38.92], [0.19, 2.41, 38.47], [2.99, 2.42, 38.46], [1.59, 3.16, 37.7], [1.59, 15.9, 37.4], [5.1, 15.95, 37.17], [3.42, 0.91, 36.59], [6.8, 0.9, 36.6], [1.59, 2.3, 36.1], [5.12, 2.38, 36.0], [5.1, 15.05, 35.6], [6.57, 15.7, 34.87], [3.63, 15.7, 34.87], [1.59, 14.99, 34.65], [5.11, 6.74, 54.72], [0.12, 7.48, 54.53], [3.07, 7.48, 54.53], [1.59, 6.84, 53.81], [1.59, 5.14, 53.42], [5.11, 5.07, 53.34], [3.28, 3.68, 52.81], [6.94, 3.68, 52.81], [1.59, 7.73, 52.24], [5.1, 7.67, 51.99], [5.11, 5.92, 51.72], [6.5, 5.16, 50.96], [3.71, 5.16, 50.96], [1.59, 6.25, 50.52], [5.09, 8.97, 49.81], [0.18, 7.86, 49.25], [3.0, 7.88, 49.26], [1.59, 8.64, 48.49], [1.61, 4.91, 48.38], [5.11, 4.77, 47.95], [3.35, 6.29, 47.43], [6.86, 6.29, 47.43], [1.58, 7.81, 46.9], [5.08, 7.66, 46.47], [5.1, 3.94, 46.37], [6.51, 4.72, 45.61], [3.69, 4.7, 45.6], [1.59, 3.61, 45.05], [5.11, 6.35, 44.37], [0.18, 7.44, 43.82], [3.0, 7.47, 43.81], [1.59, 6.68, 43.05], [1.57, 4.92, 42.94], [5.09, 5.06, 42.51], [3.34, 3.54, 41.99], [6.86, 3.54, 41.99], [1.59, 7.52, 41.46], [5.12, 7.66, 41.04], [5.1, 5.89, 40.93], [6.51, 5.13, 40.16], [3.69, 5.11, 40.17], [1.58, 6.22, 39.61], [5.1, 9.01, 38.9], [0.2, 7.91, 38.44], [2.99, 7.91, 38.44], [1.59, 8.68, 37.68], [1.58, 4.9, 37.38], [5.11, 4.98, 37.19], [3.42, 6.43, 36.62], [6.78, 6.44, 36.62], [1.59, 7.81, 36.08], [5.1, 7.84, 35.96], [5.1, 4.08, 35.65], [6.53, 4.77, 34.85], [3.64, 4.72, 34.89], [1.57, 4.02, 34.77]], "largest_force_eV_per_A": 0.055}, "notes_on_the_results": {"warnings": ["Alone, the slab of PdSe has states deep in its gap, as a face that isn't fully reconstructed does. Its bare levels, the dipole and the work may therefore be far from a real surface's, and so may the line-up where the crystals hardly bond.", "In the slab of Ca₂GeO₄, the elements' potentials have shifted from the bulk's by amounts that differ by 0.47 eV, and their mean places its edges.", "The joined cell has next to no gap in r²SCAN, so the offsets depend on how the states there are filled.", "The joined cell has rearranged, moving an atom of Pd in PdSe by 2.1 Å, and another search could end elsewhere.", "Alone, the slab of PdSe has rearranged, moving an atom of Pd by 2.1 Å, much as in the joined cell. Its bare levels are that slab's, and the work is measured against it.", "The comparison with measurements had each search's own bare slabs and joined cell, so it doesn't test a work that is found this way."]}, "run_times": ["structure search with the learned potential PET-MAD and D3 (312 atoms): 646 s on 16 vCPUs (AMD EPYC).", "r²SCAN+rVV10 potentials and edges of a bulk crystal in our DFT code, 2 runs (28 to 48 atoms): 8 to 15 s each on 16 vCPUs (AMD EPYC).", "HSE06 band edges of a bulk crystal in our DFT code, 2 runs (28 to 48 atoms): 22 to 32 s each on 60 vCPUs (AMD EPYC).", "r²SCAN+rVV10 relaxation of a slab in our DFT code, 3 runs (144 to 312 atoms): 193 to 3,440 s each on 16 vCPUs (Intel Xeon).", "r²SCAN+rVV10 single point of a slab in our DFT code (312 atoms): 962 s on 60 vCPUs (Intel Xeon).", "r²SCAN+rVV10 single point of a slab in our DFT code, 2 runs (144 to 168 atoms): 300 to 577 s each on 16 vCPUs (AMD EPYC, Intel Xeon).", "r²SCAN+rVV10 single point of the table's slab in our DFT code (144 atoms): 312 s on 16 vCPUs (AMD EPYC).", "r²SCAN+rVV10 single point of a slab in our DFT code, 2 runs (312 atoms): 552 to 563 s each on 32 vCPUs (AMD EPYC).", "r²SCAN+rVV10 single point of a slab in our DFT code, 2 runs (144 to 168 atoms): 118 to 397 s each on 16 vCPUs (Intel Xeon).", "potentials and band edges of a bulk crystal in our DFT code, in r²SCAN+rVV10, 2 runs (28 to 48 atoms): 12 to 17 s each on 16 vCPUs (AMD EPYC, Intel Xeon).", "search of a film's placings with the learned potential PET-MAD and D3 (312 atoms): 138 s on 16 vCPUs (AMD EPYC).", "r²SCAN+rVV10 relaxation of a slab in our DFT code (312 atoms): 1,167 s on 32 vCPUs (Intel Xeon).", "HSE06 band edges of PdSe, at listed points and over the zone, in our DFT code (48 atoms): 74 s on 16 vCPUs (AMD EPYC).", "HSE06 band edges of Ca₂GeO₄, at listed points and over the zone, in our DFT code (28 atoms): 24 s on 16 vCPUs (AMD EPYC)."]}